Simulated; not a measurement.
{"material": "P2₁/c TlAsS₂(001) on R3m MoS₂(0001)", "family": "junctions of semiconductors and insulators", "design": {"substrate": "MoS2 R3m", "film": "TlAsS2", "fit": 1}, "method": "One abrupt interface between two stoichiometric slabs in vacuum, at 0 K, with the film strained to the substrate. Indices are on the axes of each space group's standard setting. Each crystal was relaxed beforehand in r²SCAN+rVV10 in VASP. The learned potential PET-MAD ranked its faces and endings, and with D3 chose the arrangement, and but for magnetic metals and some other magnets set the film's thinning and inner displacements and each slab's far face, which DFT holds as they are. r²SCAN+rVV10 in our DFT code (PAW, 480 eV, dipole correction) relaxed up to 6 Å on each side of the interface, and the same atoms of each slab alone, for up to three pairs of endings. The values are those of the pair with the highest work of separation less the cost of its two cuts, which is the potential's less what the bare slabs gain in DFT. Band edges are those of the unstrained bulk crystals in HSE06, plus any spin–orbit shift from r²SCAN in VASP, lined up by the atoms' potentials in each slab's middle, and followed to the interface along any field there.", "check_against_measurements": {"summary": "The valence offsets were compared with published measurements on 103 pairs, whatever face was measured, and the conduction offsets on 40, many of them derived from measured gaps. They were 0.91 and 0.93 eV off (root mean square). Half of the valence offsets were within 0.38 eV, but 19 missed by over 1 eV, and the worst by 3.9 eV. Sorted afterwards, those with a face that is said to be made neutral by a partly filled plane, or with a warning of a field, did no better than predicting no change, and those with a gap of over 6 eV were about 1.2 eV off. The work and the dipole are unchecked. About a fifth of the library was added after this comparison: most of its magnets, ordered alloys and semimetals, every crystal of over 24 atoms, and those with Pr, Nd or a noble gas.", "properties": {"valence offset": {"bar": "missed, with a mean error in a change of 0.92 eV, against a bar of 0.35 and 1.76 for predicting no change", "least_change_taken_as_resolved": "0.95 eV"}, "conduction offset": {"bar": "missed, with a mean error in a change of 0.70 eV, against a bar of 0.35 and 1.42 for predicting no change", "least_change_taken_as_resolved": "0.95 eV"}}}, "known_limit": "Our DFT code often warns that a k-mesh, which is shifted off Γ, lacks the crystal's symmetry. For 107 bulk crystals with that warning, the HSE06 gaps were within 0.1 eV of VASP's. Its effect on the slabs is untested.", "warnings": ["Only those faces of TlAsS₂ that have small cells were tried, so it may have one of lower energy.", "Nothing tests how far the two crystals would react in time, or whether this interface could be grown. Other faces, endings or oxygen contents can give very different values."], "substrate": {"formula": "MoS2", "space_group": "R3m", "lattice_lengths_A": [3.178, 3.178, 18.608], "face": "(0001)", "cells_in_the_ending": 1, "outer_planes_before_relaxing": "S, Mo at 1.6 Å", "on_the_relaxed_bare_face": "each element's outermost atom lies at a depth of 0.0 Å for S and 1.6 Å for Mo", "hse06_gap_eV": 1.41, "r2scan_rvv10_gap_without_spin_orbit_coupling_eV": 1.02, "spin_orbit_coupling_included": true, "bare_ionisation_energy_eV": 5.74, "bare_electron_affinity_eV": 4.33}, "film": {"formula": "TlAsS2", "space_group": "P2_1/c", "lattice_lengths_A": [6.108, 11.357, 12.302], "face": "(001)", "cells_in_the_ending": 1, "outer_planes_before_relaxing": "Tl, TlS at 0.7 Å, AsS at 1.1 Å, S₂ at 1.5 Å", "on_the_relaxed_bare_face": "each element's outermost atom lies at a depth of 0.0 Å for Tl, 0.7 Å for S and 0.9 Å for As", "note": "The lattice lengths are the unstrained crystal's, and the bare levels the strained film's.", "hse06_gap_eV": 2.16, "r2scan_rvv10_gap_without_spin_orbit_coupling_eV": 1.78, "spin_orbit_coupling_included": true, "bare_ionisation_energy_eV": 5.21, "bare_electron_affinity_eV": 3.05}, "fit": "1 cell of TlAsS₂(001) on 8 of MoS₂(0001), with [100] along [1-210], in 70.0 Å² and 160 atoms; the film is strained by +4.0% and −3.1% in the plane and −0.4% along its normal", "values": {"valence_offset_eV": 0.23, "conduction_offset_eV": 0.97, "work_of_separation_J_per_m2": 0.33, "shortest_distance_across_A": 3.23, "interface_dipole_eV": -0.3, "alignment": "staggered (type II), with the lower conduction edge in MoS₂ and the higher valence edge in TlAsS₂"}, "standard_errors": {}, "definitions": {"valence_offset_eV": "The film's valence edge less the substrate's.", "conduction_offset_eV": "The film's conduction edge less the substrate's.", "work_of_separation_J_per_m2": "The energy to part the interface into two relaxed slabs, with the film still strained.", "shortest_distance_across_A": "The shortest distance between an atom of the substrate and one of the film.", "interface_dipole_eV": "How far joining raises the film's levels against the substrate's, from where a common vacuum level puts them."}, "search": ["the learned potential PET-MAD, with D3's dispersion, relaxed 32 placings, and has a work of separation of 0.33 J/m² for this one", "MoS₂ ends, before relaxing and in one cell of its face, in S, Mo at 1.6 Å", "TlAsS₂ ends, before relaxing and in one cell of its face, in Tl, TlS at 0.7 Å, AsS at 1.1 Å, S₂ at 1.5 Å"], "other_endings": [], "bonding": "shortest distance across 3.23 Å (Tl–S, the film's atom first); contacts within 1.17 times their covalent radii and 0.7 Å of both atoms' shortest: none", "structure": {"cell_A": [[6.355, 0.0, 0.0], [0.0, 11.007, 0.0], [0.0, 0.0, 60.48]], "symbols": "S Mo S S Mo S S Mo S S Mo S S Mo S S Mo S S Mo S S Mo S S Mo S S Mo S S Mo S S Mo S S Mo S S Mo S S Mo S S Mo S S Mo S S Mo S S Mo S S Mo S S Mo S S Mo S S Mo S S Mo S S Mo S S Mo S S Mo S S Mo S S Mo S S Mo S S Mo S S Mo S Tl Tl S As S S S As As S S S As S Tl Tl Tl Tl S As S S S As As S S S As S Tl Tl Tl Tl S As S S S As As S S S As S Tl Tl Tl Tl S As S S S As As S S S As S Tl Tl", "substrate_atoms": 96, "positions_from_the_learned_potential_A": [[1.59, 0.93, 7.01], [1.59, 2.76, 8.56], [1.59, 0.93, 10.12], [-0.0, 0.0, 13.15], [6.36, 1.83, 14.7], [0.0, 0.0, 16.26], [-0.0, 1.83, 19.35], [1.59, 0.92, 20.91], [0.0, 1.83, 22.46], [1.6, 0.91, 25.48], [1.59, 2.75, 27.03], [1.6, 0.91, 28.58], [4.76, 0.93, 7.01], [4.76, 2.76, 8.56], [4.76, 0.93, 10.12], [3.18, 0.0, 13.15], [3.18, 1.83, 14.7], [3.18, 0.0, 16.26], [3.18, 1.83, 19.35], [4.77, 0.92, 20.91], [3.18, 1.83, 22.46], [4.78, 0.9, 25.47], [4.77, 2.74, 27.03], [4.78, 0.9, 28.57], [3.18, 3.68, 7.01], [3.18, 5.51, 8.56], [3.18, 3.68, 10.12], [1.59, 2.75, 13.15], [1.59, 4.59, 14.7], [1.59, 2.75, 16.26], [1.59, 4.59, 19.35], [3.18, 3.67, 20.91], [1.59, 4.59, 22.46], [3.18, 3.67, 25.48], [3.19, 5.5, 27.05], [3.18, 3.66, 28.58], [1.59, 6.43, 7.01], [1.59, 8.26, 8.56], [1.59, 6.43, 10.12], [-0.0, 5.5, 13.15], [6.36, 7.34, 14.7], [0.0, 5.5, 16.26], [-0.0, 7.34, 19.35], [1.59, 6.42, 20.91], [0.0, 7.34, 22.46], [1.6, 6.41, 25.49], [1.6, 8.24, 27.05], [1.6, 6.41, 28.61], [6.35, 3.68, 7.01], [6.35, 5.51, 8.56], [6.35, 3.68, 10.12], [4.77, 2.75, 13.15], [4.77, 4.59, 14.7], [4.77, 2.75, 16.26], [4.77, 4.59, 19.35], [6.36, 3.67, 20.91], [4.77, 4.59, 22.46], [0.01, 3.66, 25.48], [0.01, 5.49, 27.05], [0.0, 3.66, 28.6], [4.76, 6.43, 7.01], [4.76, 8.26, 8.56], [4.76, 6.43, 10.12], [3.18, 5.5, 13.15], [3.18, 7.34, 14.7], [3.18, 5.5, 16.26], [3.18, 7.34, 19.35], [4.77, 6.42, 20.91], [3.18, 7.34, 22.46], [4.78, 6.41, 25.49], [4.77, 8.24, 27.04], [4.77, 6.41, 28.61], [3.18, 9.18, 7.01], [3.18, 0.01, 8.56], [3.18, 9.18, 10.12], [1.59, 8.26, 13.15], [1.59, 10.09, 14.7], [1.59, 8.26, 16.26], [1.59, 10.09, 19.35], [3.18, 9.17, 20.91], [1.59, 10.09, 22.46], [3.19, 9.16, 25.48], [3.19, 10.99, 27.03], [3.19, 9.16, 28.6], [6.35, 9.18, 7.01], [6.35, 0.01, 8.56], [6.35, 9.18, 10.12], [4.77, 8.26, 13.15], [4.77, 10.09, 14.7], [4.77, 8.26, 16.26], [4.77, 10.09, 19.35], [6.36, 9.17, 20.91], [4.77, 10.09, 22.46], [0.01, 9.15, 25.48], [0.01, 10.99, 27.03], [0.0, 9.16, 28.59], [2.3, 6.07, 53.47], [5.22, 9.03, 53.08], [5.35, 6.06, 52.79], [0.21, 3.05, 52.56], [2.38, 3.4, 52.43], [0.17, 0.82, 52.15], [2.09, 9.1, 52.09], [2.42, 0.4, 51.91], [5.58, 5.87, 50.62], [5.86, 3.58, 50.41], [1.48, 6.33, 50.34], [5.58, 8.96, 50.11], [1.39, 8.59, 49.95], [2.67, 0.55, 49.74], [2.73, 3.44, 49.45], [5.66, 0.65, 48.86], [3.95, 7.57, 47.64], [0.43, 4.75, 47.04], [0.62, 7.66, 46.78], [1.88, 10.65, 46.64], [4.05, 10.28, 46.44], [1.75, 1.88, 46.24], [3.67, 4.64, 46.05], [4.0, 2.37, 45.9], [0.83, 7.87, 44.61], [1.17, 10.14, 44.48], [3.08, 7.37, 44.29], [0.79, 4.77, 44.09], [2.96, 5.13, 43.89], [4.22, 2.16, 43.73], [4.4, 10.26, 43.48], [0.89, 2.06, 42.88], [5.52, 6.24, 41.7], [2.01, 9.06, 41.11], [2.19, 6.15, 40.84], [3.46, 3.16, 40.7], [5.63, 3.54, 40.5], [3.33, 0.92, 40.3], [5.24, 9.17, 40.1], [5.58, 0.44, 39.96], [2.41, 5.94, 38.67], [2.75, 3.67, 38.55], [4.67, 6.44, 38.35], [2.36, 9.04, 38.15], [4.54, 8.68, 37.94], [5.81, 0.64, 37.79], [5.98, 3.55, 37.54], [2.47, 0.75, 36.94], [0.76, 7.69, 35.65], [3.63, 4.98, 35.06], [3.78, 7.85, 34.75], [5.01, 10.75, 34.65], [0.83, 10.41, 34.59], [4.9, 2.04, 34.49], [0.49, 4.8, 34.13], [0.76, 2.51, 33.98], [4.06, 8.01, 32.57], [4.46, 10.33, 32.44], [6.3, 7.55, 32.33], [3.96, 5.07, 32.13], [6.15, 5.3, 31.95], [0.83, 2.26, 31.82], [1.28, 10.32, 31.62], [3.94, 2.25, 31.44]], "relaxed_positions_A": [[1.59, 0.93, 7.01], [1.59, 2.76, 8.56], [1.59, 0.93, 10.12], [0.0, 0.0, 13.15], [6.36, 1.83, 14.7], [0.0, 0.0, 16.26], [0.0, 1.83, 19.35], [1.59, 0.92, 20.91], [0.0, 1.83, 22.46], [1.61, 0.91, 25.52], [1.59, 2.74, 27.07], [1.6, 0.91, 28.62], [4.76, 0.93, 7.01], [4.76, 2.76, 8.56], [4.76, 0.93, 10.12], [3.18, 0.0, 13.15], [3.18, 1.83, 14.7], [3.18, 0.0, 16.26], [3.18, 1.83, 19.35], [4.77, 0.92, 20.91], [3.18, 1.83, 22.46], [4.78, 0.9, 25.52], [4.77, 2.74, 27.08], [4.79, 0.9, 28.62], [3.18, 3.68, 7.01], [3.18, 5.51, 8.56], [3.18, 3.68, 10.12], [1.59, 2.75, 13.15], [1.59, 4.59, 14.7], [1.59, 2.75, 16.26], [1.59, 4.59, 19.35], [3.18, 3.67, 20.91], [1.59, 4.59, 22.46], [3.18, 3.67, 25.53], [3.19, 5.5, 27.09], [3.18, 3.66, 28.63], [1.59, 6.43, 7.01], [1.59, 8.26, 8.56], [1.59, 6.43, 10.12], [0.0, 5.5, 13.15], [6.36, 7.34, 14.7], [0.0, 5.5, 16.26], [0.0, 7.34, 19.35], [1.59, 6.42, 20.91], [0.0, 7.34, 22.46], [1.6, 6.41, 25.54], [1.6, 8.24, 27.09], [1.6, 6.41, 28.65], [6.35, 3.68, 7.01], [6.35, 5.51, 8.56], [6.35, 3.68, 10.12], [4.77, 2.75, 13.15], [4.77, 4.59, 14.7], [4.77, 2.75, 16.26], [4.77, 4.59, 19.35], [6.36, 3.67, 20.91], [4.77, 4.59, 22.46], [0.0, 3.66, 25.53], [0.01, 5.49, 27.09], [0.0, 3.66, 28.64], [4.76, 6.43, 7.01], [4.76, 8.26, 8.56], [4.76, 6.43, 10.12], [3.18, 5.5, 13.15], [3.18, 7.34, 14.7], [3.18, 5.5, 16.26], [3.18, 7.34, 19.35], [4.77, 6.42, 20.91], [3.18, 7.34, 22.46], [4.78, 6.41, 25.53], [4.78, 8.24, 27.08], [4.78, 6.41, 28.64], [3.18, 9.18, 7.01], [3.18, 0.01, 8.56], [3.18, 9.18, 10.12], [1.59, 8.26, 13.15], [1.59, 10.09, 14.7], [1.59, 8.26, 16.26], [1.59, 10.09, 19.35], [3.18, 9.17, 20.91], [1.59, 10.09, 22.46], [3.19, 9.16, 25.53], [3.19, 10.99, 27.08], [3.19, 9.16, 28.64], [6.35, 9.18, 7.01], [6.35, 0.01, 8.56], [6.35, 9.18, 10.12], [4.77, 8.26, 13.15], [4.77, 10.09, 14.7], [4.77, 8.26, 16.26], [4.77, 10.09, 19.35], [6.36, 9.17, 20.91], [4.77, 10.09, 22.46], [0.01, 9.15, 25.53], [0.02, 10.99, 27.07], [0.01, 9.17, 28.64], [2.34, 6.17, 53.39], [5.26, 9.14, 53.0], [5.39, 6.17, 52.71], [0.26, 3.15, 52.48], [2.43, 3.51, 52.34], [0.22, 0.92, 52.07], [2.14, 9.2, 52.01], [2.47, 0.5, 51.83], [5.63, 5.97, 50.54], [5.91, 3.69, 50.32], [1.53, 6.43, 50.26], [5.63, 9.07, 50.03], [1.44, 8.7, 49.86], [2.72, 0.65, 49.66], [2.78, 3.55, 49.37], [5.71, 0.75, 48.78], [4.0, 7.67, 47.55], [0.47, 4.86, 46.96], [0.66, 7.76, 46.7], [1.93, 10.75, 46.55], [4.1, 10.38, 46.35], [1.8, 1.98, 46.15], [3.72, 4.74, 45.96], [4.05, 2.47, 45.81], [0.88, 7.97, 44.53], [1.22, 10.25, 44.4], [3.13, 7.47, 44.2], [0.84, 4.87, 44.0], [3.01, 5.23, 43.8], [4.27, 2.26, 43.65], [4.45, 10.36, 43.4], [0.94, 2.16, 42.8], [5.57, 6.34, 41.62], [2.06, 9.16, 41.03], [2.24, 6.25, 40.75], [3.5, 3.26, 40.61], [5.68, 3.64, 40.42], [3.38, 1.03, 40.21], [5.29, 9.28, 40.02], [5.63, 0.54, 39.88], [2.46, 6.05, 38.59], [2.79, 3.77, 38.46], [4.71, 6.54, 38.27], [2.41, 9.15, 38.06], [4.59, 8.78, 37.86], [5.86, 0.75, 37.71], [6.03, 3.65, 37.46], [2.52, 0.85, 36.86], [0.78, 7.73, 35.69], [3.56, 4.96, 35.07], [3.75, 7.82, 34.76], [5.04, 10.74, 34.63], [0.87, 10.43, 34.55], [4.92, 2.04, 34.42], [0.42, 4.82, 34.07], [0.78, 2.54, 33.97], [3.97, 7.99, 32.58], [4.45, 10.31, 32.44], [6.2, 7.54, 32.25], [3.86, 5.07, 32.11], [6.06, 5.29, 31.91], [0.93, 2.24, 31.81], [1.32, 10.32, 31.64], [3.98, 2.26, 31.43]], "largest_force_eV_per_A": 0.018}, "run_times": ["structure search with the learned potential PET-MAD and D3 (160 atoms): 274 s on 16 vCPUs (AMD EPYC).", "r²SCAN+rVV10 potentials and edges of a bulk crystal in our DFT code, 2 runs (3 to 32 atoms): 9 to 12 s each on 16 vCPUs (AMD EPYC).", "HSE06 band edges of a bulk crystal in our DFT code (3 atoms): 17 s on 16 vCPUs (AMD EPYC).", "HSE06 band edges of a bulk crystal in our DFT code (32 atoms): 22 s on 60 vCPUs (AMD EPYC).", "r²SCAN+rVV10 relaxation of a slab in our DFT code, 3 runs (64 to 160 atoms): 90 to 565 s each on 16 vCPUs (Intel Xeon).", "r²SCAN+rVV10 single point of a slab in our DFT code, 3 runs (64 to 160 atoms): 42 to 174 s each on 16 vCPUs (Intel Xeon)."]}